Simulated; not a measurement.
{"subject": "Diffusion of Cu in place of Al, with one Al vacancy, along the coincidence interface of Al3Sc(111) with Ti-terminated TiN(111)", "series": ["Vacancies, alone or with a guest, diffusing along the coincidence interface of Al3Sc(111) with Ti-terminated TiN(111), in which the moving element changes", "Diffusion of Cu in place of Al, with one Al vacancy, along interfaces of Al3Sc (L12), in which the liner or cap changes"], "method": "Plane-wave PAW r²SCAN, at a cutoff of 510 eV, with no spin–orbit coupling, zero-point energy, tunnelling or entropy. The periodic cell has 156 sites and one defect, 10.0 Å from its images. Its size is fixed, as are the atoms at its second interface, 14.3 Å away through the Al3Sc and 9.7 Å on the other side. The perfect crystal's cell has 108 sites, and meshes that are about as dense. A learned potential proposed the defect's forms and the hops between them, some of several atoms at once, from 4.5 Å into the Al3Sc, where heights are negative, to 1.0 Å beyond the interface. The guest wasn't tried on the sites of the TiN or inside that, where it may lie lower. An optimiser of ours then relaxed on r²SCAN's forces the forms that might be lowest, and the forms and saddles of the lowest routes, aiming at 0.03 eV/Å, on 4 k-points and with a Gaussian smearing of 0.25 eV. Those runs had no spin. It passed by those of the host's hops that the potential, corrected by the case's DFT results, put about 0.3 eV or more under their route's top. Hops in which atoms pass from site to site in a ring round the cell, or that take an antisite about half its width from the rest of the defect, were left out. Each relaxed hop was traced from end to end, in steps that move no atom by more than about 1 Å, so a short one may have no points but its ends and its top. No frequencies were calculated. Each energy is a single point on 28 k-points, with a search for lower electronic states, extrapolated from a smearing of 0.15 eV. There the program solves a few k-points and interpolates to the rest, and the search's trials take a coarser mesh. The other methods are such single points on r²SCAN's deciding structures, on 28 k-points, scaled to their own volume of Al3Sc: PBEsol (480 eV, lengths × 0.9961) and RPBE (480 eV, lengths × 1.0128). Lengths, charges and moments are r²SCAN's. A route is a chain of hops that carries Cu on without end, at least partly along the named direction, and its migration barrier is its highest point over that defect's lowest form. A guest and its vacancy or extra atom travel together, within about half the cell's width, so routes on which they part are left out. Of the host's atoms only Al was sent from site to site, so forms and routes with antisites weren't sought, though any that turned up count. They could raise or lower the barrier. Each migration barrier counts from the lowest state in its own cell, so where the interface binds the mover it can have a higher one than the crystal and still carry more.", "known_errors": "In random cases without a gap, a second search, twice as hard and on another potential, changed the easiest direction's value by 0.03 eV on average (2% of the mean value), and by over 0.1 eV in 4 of 32, and the other direction's by 0.02 eV on average (1% of the mean value), and by over 0.1 eV in 3 of 32. In tests, mostly of metals' grain boundaries, a new search in a cell of about twice the area changed the easiest direction's value by 0.15 eV on average (8% of the mean value), and by over 0.1 eV in 7 of 12, and the other direction's by 0.13 eV on average (6% of the mean value), and by over 0.1 eV in 3 of 11. One ordered boundary or interface at 0 K isn't a real one, which is more disordered and has many routes. ", "lab_check": "This sort missed its lab check, of activation energies along wires' interfaces. Differences between liners or caps were off by 0.39 eV, or 128% of their measured size. Real liners and caps are often amorphous, and ours are crystals.", "clean_interface": {"method": "r²SCAN", "surface_cells_of_wire_and_partner": [1, 4], "angle_between_their_shortest_lattice_vectors_deg": 0.0, "wire_strain_percent": 0, "partner_principal_strains_percent": [-3.4, -3.4], "wire_thickness_A": 14.3, "partner_thickness_A": 9.7, "wire_atoms_in_a_full_layer": 12, "wire_atoms_added_at_the_interface": 0, "wires_outer_layers": [{"atoms": 12, "spacing_from_the_partners_first_layer_A": 2.33}], "pairs_across_the_interface": {"Al-N": {"shortest_A": 3.82}, "Al-Ti": {"shortest_A": 2.82, "within_3.37_A": {"pairs_per_nm2": 31.1, "mean_A": 2.82}}, "Sc-N": {"shortest_A": 4.02}, "Sc-Ti": {"shortest_A": 3.0, "within_3.96_A": {"pairs_per_nm2": 10.4, "mean_A": 3.0}}}, "work_of_separation_J_m2": 3.97, "work_of_parting_one_layer_within_the_wire_J_m2": 2.72, "found_by": "learned potentials' searches over translations and the number of the wire's formula units, with the lowest forms relaxed in r²SCAN. The orientation and termination were chosen, and the interface was kept sharp."}, "in_the_perfect_crystal": [{"defect": "Cu in place of Al, with one Al vacancy", "searched": {"PET-MAD": {"starts": 30, "forms": 12, "paths": 37}, "r²SCAN": {"forms": 12, "paths": 7, "further_tops_looked_at": 4}}, "forms": [{"form": "A", "Cu": {"neighbours_A": {"Al": [2.81, 2.82, 2.82, 2.82, 2.82, 2.82, 2.83, 2.83], "Sc": [2.92, 2.92, 2.92, 2.92]}, "next_atom_beyond_those_A": 4.08, "Voronoi_volume_A3": 16.4, "from_the_nearest_Al_site_A": 0.0, "Bader_charge_e": -0.94}, "emptiest_Al_site_before_it_was_emptied": {"neighbours_A": {"Sc": [2.89, 2.89, 2.89, 2.89], "Al": [2.89, 2.89, 2.89, 2.89, 2.89, 2.89, 2.89, 2.89]}, "next_atom_beyond_those_A": 4.09, "Voronoi_volume_A3": 17.1}, "nearest_atom_to_that_site_now_A": 2.86, "Cu_to_that_A": 7.64, "over_the_lowest_form_eV": {"r²SCAN": 0.0}}, {"form": "B", "Cu": {"neighbours_A": {"Al": [2.82, 2.82, 2.82, 2.82, 2.82, 2.82, 2.82, 2.83], "Sc": [2.91, 2.92, 2.92, 2.92]}, "next_atom_beyond_those_A": 4.08, "Voronoi_volume_A3": 16.4, "from_the_nearest_Al_site_A": 0.0, "Bader_charge_e": -0.93}, "emptiest_Al_site_before_it_was_emptied": {"neighbours_A": {"Sc": [2.89, 2.89, 2.89, 2.89], "Al": [2.89, 2.89, 2.89, 2.89, 2.89, 2.89, 2.89, 2.89]}, "next_atom_beyond_those_A": 4.09, "Voronoi_volume_A3": 17.1}, "nearest_atom_to_that_site_now_A": 2.86, "Cu_to_that_A": 7.08, "over_the_lowest_form_eV": {"r²SCAN": 0.0}}, {"form": "C", "Cu": {"neighbours_A": {"Al": [2.81, 2.81, 2.81, 2.81, 2.82, 2.83, 2.83, 2.85], "Sc": [2.91, 2.91, 2.91, 2.92]}, "next_atom_beyond_those_A": 4.07, "Voronoi_volume_A3": 16.4, "from_the_nearest_Al_site_A": 0.01, "Bader_charge_e": -0.94}, "emptiest_Al_site_before_it_was_emptied": {"neighbours_A": {"Sc": [2.89, 2.89, 2.89, 2.89], "Al": [2.89, 2.89, 2.89, 2.89, 2.89, 2.89, 2.89, 2.89]}, "next_atom_beyond_those_A": 4.09, "Voronoi_volume_A3": 17.1}, "nearest_atom_to_that_site_now_A": 2.85, "Cu_to_that_A": 5.01, "over_the_lowest_form_eV": {"r²SCAN": 0.04}}, {"form": "D", "Cu": {"neighbours_A": {"Al": [2.79, 2.79, 2.79, 2.79, 2.84, 2.85, 2.85, 2.86], "Sc": [2.91, 2.91, 2.91, 2.91]}, "next_atom_beyond_those_A": 4.03, "Voronoi_volume_A3": 16.3, "from_the_nearest_Al_site_A": 0.05, "Bader_charge_e": -0.94}, "emptiest_Al_site_before_it_was_emptied": {"neighbours_A": {"Sc": [2.89, 2.89, 2.89, 2.89], "Al": [2.89, 2.89, 2.89, 2.89, 2.89, 2.89, 2.89, 2.89]}, "next_atom_beyond_those_A": 4.09, "Voronoi_volume_A3": 17.1}, "nearest_atom_to_that_site_now_A": 2.86, "Cu_to_that_A": 4.13, "over_the_lowest_form_eV": {"r²SCAN": 0.06}}, {"form": "E", "Cu": {"neighbours_A": {"Al": [2.72, 2.76, 2.76, 2.78, 2.85, 2.85, 2.86], "Sc": [2.87, 2.87, 2.94, 2.94]}, "next_atom_beyond_those_A": 4.0, "Voronoi_volume_A3": 17.3, "from_the_nearest_Al_site_A": 0.12, "Bader_charge_e": -0.99}, "emptiest_Al_site_before_it_was_emptied": {"neighbours_A": {"Sc": [2.89, 2.89, 2.89, 2.89], "Al": [2.89, 2.89, 2.89, 2.89, 2.89, 2.89, 2.89, 2.89]}, "next_atom_beyond_those_A": 4.09, "Voronoi_volume_A3": 17.1}, "nearest_atom_to_that_site_now_A": 2.8, "Cu_to_that_A": 3.0, "over_the_lowest_form_eV": {"r²SCAN": 0.16}}], "main_hops": [{"hop": 1, "between_forms": ["one that isn't listed", "A"], "atoms_that_move_A": [["Al", 2.82]], "Al_at_the_top": {"neighbours_A": {"Al": [2.54, 2.55, 2.94, 2.95], "Sc": [2.78, 2.78]}, "next_atom_beyond_those_A": 3.43, "Voronoi_volume_A3": 21.7, "Bader_charge_e": -0.71}, "top_over_the_lowest_form_eV": {"r²SCAN": 1.05}}, {"hop": 2, "between_forms": ["D", "one that isn't listed"], "atoms_that_move_A": [["Al", 2.83]], "Al_at_the_top": {"neighbours_A": {"Al": [2.54, 2.54, 2.94, 2.95], "Sc": [2.77, 2.77]}, "next_atom_beyond_those_A": 3.43, "Voronoi_volume_A3": 21.6, "Bader_charge_e": -0.73}, "top_over_the_lowest_form_eV": {"r²SCAN": 1.1}}, {"hop": 3, "between_forms": ["E", "E"], "atoms_that_move_A": [["Cu", 3.12]], "Cu_at_the_top": {"neighbours_A": {"Al": [2.37, 2.37, 2.62, 2.63], "Sc": [2.91, 2.91]}, "next_atom_beyond_those_A": 3.59, "Voronoi_volume_A3": 20.4, "Bader_charge_e": -1.41}, "top_over_its_two_ends_eV": {"r²SCAN": [0.95, 0.95]}, "top_over_the_lowest_form_eV": {"r²SCAN": 1.11}}, {"hop": 4, "between_forms": ["D", "E"], "atoms_that_move_A": [["Al", 2.84]], "Al_at_the_top": {"neighbours_A": {"Al": [2.51, 2.51, 2.79], "Sc": [2.82, 2.82], "Cu": [2.98]}, "next_atom_beyond_those_A": 3.5, "Voronoi_volume_A3": 21.5, "Bader_charge_e": -0.73}, "top_over_its_two_ends_eV": {"r²SCAN": [1.09, 0.99]}, "top_over_the_lowest_form_eV": {"r²SCAN": 1.15}}], "lowest_route_in_any_direction": {"hops_in_a_repeat": 16, "repeat_A": 4.09, "highest_hop": 4, "migration_barrier_eV": {"r²SCAN": 1.15, "PBEsol": 1.16, "RPBE": 1.01}}}], "at_the_interface": [{"defect": "Cu in place of Al, with one Al vacancy", "searched": {"PET-MAD": {"starts": 50, "forms": 18, "paths": 56}, "r²SCAN": {"forms": 4, "paths": 5}}, "forms": [{"form": "A", "Cu": {"height_A": -3.57, "neighbours_A": {"Al": [2.73, 2.77, 2.84, 2.86, 2.89, 2.91, 2.91, 2.92], "Sc": [2.82, 2.9, 2.91, 2.96]}, "next_atom_beyond_those_A": 4.06, "Voronoi_volume_A3": 16.6, "from_the_nearest_Al_site_A": 0.03}, "emptiest_Al_site_before_it_was_emptied": {"height_A": -3.58, "neighbours_A": {"Sc": [2.83, 2.87, 2.89, 2.89], "Al": [2.85, 2.85, 2.91, 2.91, 2.93, 2.93, 2.96, 2.96]}, "next_atom_beyond_those_A": 4.08, "Voronoi_volume_A3": 17.2}, "nearest_atom_to_that_site_now_A": 2.75, "Cu_to_that_A": 5.76, "over_the_lowest_form_eV": {"r²SCAN": 0.0}}, {"form": "B", "Cu": {"height_A": -3.53, "neighbours_A": {"Al": [2.63, 2.67, 2.78, 2.86, 2.9, 2.91, 3.02], "Sc": [2.82, 2.86, 2.87, 2.96]}, "next_atom_beyond_those_A": 3.92, "Voronoi_volume_A3": 17.2, "from_the_nearest_Al_site_A": 0.19}, "emptiest_Al_site_before_it_was_emptied": {"height_A": -3.58, "neighbours_A": {"Sc": [2.83, 2.87, 2.89, 2.89], "Al": [2.85, 2.85, 2.91, 2.91, 2.93, 2.93, 2.96, 2.96]}, "next_atom_beyond_those_A": 4.08, "Voronoi_volume_A3": 17.2}, "nearest_atom_to_that_site_now_A": 2.7, "Cu_to_that_A": 3.11, "over_the_lowest_form_eV": {"r²SCAN": 0.03}}, {"form": "C", "Cu": {"height_A": -3.59, "neighbours_A": {"Al": [2.75, 2.76, 2.77, 2.79, 2.81, 2.95, 2.97], "Sc": [2.78, 2.86, 2.94, 2.96]}, "next_atom_beyond_those_A": 4.01, "Voronoi_volume_A3": 17.5, "from_the_nearest_Al_site_A": 0.14}, "emptiest_Al_site_before_it_was_emptied": {"height_A": -3.58, "neighbours_A": {"Sc": [2.83, 2.87, 2.89, 2.89], "Al": [2.85, 2.85, 2.91, 2.91, 2.93, 2.93, 2.96, 2.96]}, "next_atom_beyond_those_A": 4.08, "Voronoi_volume_A3": 17.2}, "nearest_atom_to_that_site_now_A": 2.7, "Cu_to_that_A": 2.99, "over_the_lowest_form_eV": {"r²SCAN": 0.08}}], "main_hops": [{"hop": 1, "between_forms": ["B", "B"], "atoms_that_move_A": [["Cu", 3.29]], "Cu_at_the_top": {"height_A": -4.33, "neighbours_A": {"Al": [2.36, 2.38, 2.47, 2.55]}, "next_atom_beyond_those_A": 2.83, "Voronoi_volume_A3": 19.6}, "top_over_its_two_ends_eV": {"r²SCAN": [0.75, 0.75]}, "top_over_the_lowest_form_eV": {"r²SCAN": 0.78}}, {"hop": 2, "between_forms": ["A", "C"], "atoms_that_move_A": [["Al", 3.07]], "Al_at_the_top": {"height_A": -4.01, "neighbours_A": {"Al": [2.52, 2.56, 2.84, 2.84], "Sc": [2.75, 2.83]}, "next_atom_beyond_those_A": 3.58, "Voronoi_volume_A3": 21.6}, "top_over_its_two_ends_eV": {"r²SCAN": [1.17, 1.09]}, "top_over_the_lowest_form_eV": {"r²SCAN": 1.17}}], "lowest_route_along_[10-1]": {"hops_in_a_repeat": 14, "repeat_A": {"[10-1]": 2.89, "[-12-1]": 5.0}, "highest_hop": 2, "migration_barrier_eV": {"r²SCAN": 1.17, "PBEsol": 1.15, "RPBE": 1.03}}, "lowest_route_along_[-12-1]": {"hops_in_a_repeat": 14, "repeat_A": {"[10-1]": 2.89, "[-12-1]": 5.0}, "highest_hop": 2, "migration_barrier_eV": {"r²SCAN": 1.17, "PBEsol": 1.15, "RPBE": 1.03}}}], "result": {"in the perfect crystal": {"migration_barrier_eV": {"r²SCAN": 1.15, "PBEsol": 1.16, "RPBE": 1.01}}, "along [10-1]": {"migration_barrier_eV": {"r²SCAN": 1.17, "PBEsol": 1.15, "RPBE": 1.03}}, "along [-12-1]": {"migration_barrier_eV": {"r²SCAN": 1.17, "PBEsol": 1.15, "RPBE": 1.03}}, "easiest_top_over_the_lowest_state_in_the_perfect_crystal_eV": {"r²SCAN": 1.62, "PBEsol": 1.63, "RPBE": 1.48}, "easiest_direction_less_the_perfect_crystal_eV": {"r²SCAN": 0.02, "PBEsol": -0.01, "RPBE": 0.02}, "with_the_segregation_energy_counted": {"about": "That difference plus the segregation energy is the change in the activation energy of the flux that this defect carries, while it's dilute and in equilibrium with the perfect crystal. A strongly bound one soon fills its sites, and then gains less. Another defect may carry more."}, "log10_rates": {"about": "The common logarithm of (kT/h) exp(−E/kT), per second, with that migration barrier as E. The prefactor is assumed, and entropies and correlation are left out, so it may be off by a few powers of ten. It's for a defect that is already there.", "at_100_C": {"easiest direction": {"r²SCAN": -2.9, "PBEsol": -2.6, "RPBE": -1.0, "spread": 1.9}, "perfect crystal": {"r²SCAN": -2.6, "PBEsol": -2.8, "RPBE": -0.8, "spread": 2.0}}, "at_400_C": {"easiest direction": {"r²SCAN": 4.4, "PBEsol": 4.5, "RPBE": 5.4, "spread": 1.0}, "perfect crystal": {"r²SCAN": 4.5, "PBEsol": 4.5, "RPBE": 5.6, "spread": 1.1}}}}, "structures": {"of": "Cu in place of Al, with one Al vacancy, at the interface, relaxed in r²SCAN", "cell_A": [[8.6688, 5.0049, 0.0], [-8.6688, 5.0049, 0.0], [0.0, 0.0, 23.9776]], "interface_at_z_A": 11.99, "symbols": "Sc N N N N Ti Ti Ti Ti Sc N N N N Ti Ti Ti Ti Sc N N N N Ti Ti Ti Ti Al Al Al Al Al Al Al Al Al Sc Sc Sc Sc Sc Ti Ti Ti Ti N N N N Ti Ti Ti Ti N N N N Ti Ti Ti Ti Sc Sc Sc Sc Sc Ti Ti Ti Ti N N N N Ti Ti Ti Ti N N N N Ti Ti Ti Ti Sc Sc Sc Sc Sc Ti Ti Ti Ti N N N N Ti Ti Ti Ti N N N N Ti Ti Ti Ti Al Al Al Al Al Al Al Al Al Al Al Al Al Al Al Al Al Al Al Al Al Al Al Al Al Al Al Al Al Al Al Al Al Al Al Al Al Al Al Al Al Al Al Cu", "lowest_form_A": [[1.44, 4.17, 23.0], [1.44, 0.84, 19.34], [2.9, 3.34, 19.35], [4.33, 0.85, 19.35], [-0.01, 3.34, 19.35], [0.01, 0.01, 20.51], [1.44, 2.5, 20.51], [2.88, 0.01, 20.51], [-1.45, 2.51, 20.58], [-1.45, 9.18, 23.0], [-1.45, 5.84, 19.34], [0.01, 8.34, 19.35], [1.44, 5.85, 19.35], [-2.9, 8.34, 19.35], [-2.88, 5.01, 20.51], [-1.45, 7.5, 20.51], [-0.01, 5.01, 20.51], [-4.34, 7.51, 20.58], [4.33, 9.18, 23.0], [4.33, 5.84, 19.34], [5.79, 8.34, 19.35], [7.22, 5.85, 19.35], [2.88, 8.34, 19.35], [2.9, 5.01, 20.51], [4.33, 7.5, 20.51], [5.77, 5.01, 20.51], [1.44, 7.51, 20.58], [0.05, 1.64, 22.81], [-1.45, 4.23, 22.81], [2.84, 1.64, 22.81], [-2.84, 6.65, 22.81], [-4.34, 9.23, 22.81], [-0.05, 6.65, 22.81], [2.94, 6.65, 22.81], [1.44, 9.23, 22.81], [5.73, 6.65, 22.81], [-1.45, 2.51, 1.29], [1.42, 0.85, 3.67], [1.43, 4.17, 6.02], [-1.49, 2.48, 8.44], [1.44, 0.85, 10.68], [2.9, -0.0, 13.17], [-1.44, 2.51, 13.1], [5.78, -0.0, 13.16], [1.45, 2.52, 13.16], [1.45, 4.18, 14.33], [-0.0, 1.68, 14.33], [-1.44, 4.17, 14.33], [2.9, 1.67, 14.33], [0.0, 3.34, 15.56], [4.34, 0.83, 15.56], [2.89, 3.34, 15.56], [1.45, 0.84, 15.56], [1.45, 2.51, 16.84], [0.0, 0.0, 16.84], [-1.44, 2.51, 16.84], [2.89, 0.0, 16.84], [0.0, 1.67, 18.12], [1.44, 4.18, 18.12], [2.89, 1.67, 18.12], [-1.44, 4.18, 18.12], [-4.34, 7.51, 1.29], [-1.46, 5.86, 3.69], [-1.46, 9.19, 6.06], [-4.36, 7.54, 8.43], [-1.44, 5.84, 10.69], [0.01, 5.01, 13.16], [-4.33, 7.5, 13.1], [2.89, 5.0, 13.16], [-1.44, 7.52, 13.18], [-1.45, 9.18, 14.33], [-2.9, 6.68, 14.33], [-4.33, 9.17, 14.32], [0.01, 6.68, 14.33], [-2.89, 8.35, 15.56], [1.45, 5.84, 15.56], [0.0, 8.35, 15.56], [-1.44, 5.84, 15.56], [-1.44, 7.51, 16.84], [-2.89, 5.01, 16.84], [-4.33, 7.51, 16.84], [0.0, 5.01, 16.84], [-2.89, 6.68, 18.12], [-1.44, 9.18, 18.12], [-0.0, 6.68, 18.12], [-4.34, 9.18, 18.12], [1.44, 7.51, 1.28], [4.32, 5.86, 3.67], [4.32, 9.21, 6.06], [1.43, 7.55, 8.43], [4.37, 5.82, 10.6], [5.79, 5.0, 13.15], [1.45, 7.51, 13.11], [8.66, 5.01, 13.17], [4.34, 7.51, 13.16], [4.34, 9.18, 14.33], [2.89, 6.68, 14.32], [1.45, 9.17, 14.33], [5.79, 6.68, 14.32], [2.9, 8.34, 15.56], [7.22, 5.84, 15.56], [5.78, 8.35, 15.56], [4.34, 5.84, 15.55], [4.34, 7.51, 16.84], [2.89, 5.01, 16.84], [1.45, 7.51, 16.84], [5.78, 5.01, 16.84], [2.89, 6.68, 18.12], [4.33, 9.18, 18.12], [5.78, 6.68, 18.11], [1.44, 9.18, 18.12], [2.86, 0.02, 1.3], [1.44, 2.49, 1.3], [0.01, 0.02, 1.31], [2.89, 3.34, 3.69], [4.32, 0.86, 3.68], [-0.02, 3.35, 3.68], [-0.05, 1.68, 6.07], [-1.44, 4.2, 6.11], [2.88, 1.7, 6.05], [1.38, 2.6, 8.42], [2.75, 5.01, 8.41], [2.88, 3.38, 10.86], [4.33, 0.78, 10.86], [0.04, 3.39, 10.83], [-0.03, 5.03, 1.31], [-1.45, 7.49, 1.31], [-2.88, 5.02, 1.31], [-0.0, 8.35, 3.68], [1.43, 5.86, 3.68], [-2.9, 8.36, 3.68], [-2.92, 6.73, 6.06], [-4.35, 9.21, 6.07], [-0.01, 6.66, 6.1], [-1.45, 7.53, 8.43], [-0.08, 10.0, 8.44], [-0.03, 8.36, 10.88], [1.45, 5.8, 10.84], [-2.83, 8.36, 10.87], [5.76, 5.03, 1.31], [4.33, 7.5, 1.31], [2.9, 5.03, 1.31], [5.78, 8.35, 3.7], [7.21, 5.85, 3.68], [2.87, 8.36, 3.68], [2.84, 6.7, 6.04], [1.42, 9.18, 6.04], [5.75, 6.68, 6.07], [2.9, 10.02, 8.41], [4.31, 7.56, 8.39], [5.8, 10.02, 8.4], [5.73, 8.34, 10.85], [7.24, 5.78, 10.87], [2.93, 8.36, 10.87], [0.02, 5.02, 8.42]], "top_of_the_easiest_route_A": [[1.44, 4.17, 23.0], [1.44, 0.84, 19.34], [2.9, 3.34, 19.35], [4.33, 0.85, 19.35], [-0.01, 3.34, 19.35], [0.01, 0.01, 20.51], [1.44, 2.5, 20.51], [2.88, 0.01, 20.51], [-1.45, 2.51, 20.58], [-1.45, 9.18, 23.0], [-1.45, 5.84, 19.34], [0.01, 8.34, 19.35], [1.44, 5.85, 19.35], [-2.9, 8.34, 19.35], [-2.88, 5.01, 20.51], [-1.45, 7.5, 20.51], [-0.01, 5.01, 20.51], [-4.34, 7.51, 20.58], [4.33, 9.18, 23.0], [4.33, 5.84, 19.34], [5.79, 8.34, 19.35], [7.22, 5.85, 19.35], [2.88, 8.34, 19.35], [2.9, 5.01, 20.51], [4.33, 7.5, 20.51], [5.77, 5.01, 20.51], [1.44, 7.51, 20.58], [0.05, 1.64, 22.81], [-1.45, 4.23, 22.81], [2.84, 1.64, 22.81], [-2.84, 6.65, 22.81], [-4.34, 9.23, 22.81], [-0.05, 6.65, 22.81], [2.94, 6.65, 22.81], [1.44, 9.23, 22.81], [5.73, 6.65, 22.81], [-1.45, 2.5, 1.29], [1.43, 0.83, 3.67], [1.49, 4.19, 6.06], [-1.51, 2.43, 8.43], [1.44, 0.88, 10.67], [2.89, 0.0, 13.17], [-1.44, 2.51, 13.11], [5.77, 0.0, 13.17], [1.44, 2.52, 13.17], [1.44, 4.18, 14.34], [-0.01, 1.68, 14.33], [-1.45, 4.17, 14.33], [2.9, 1.68, 14.33], [0.0, 3.34, 15.56], [4.33, 0.84, 15.56], [2.89, 3.34, 15.56], [1.44, 0.84, 15.56], [1.44, 2.51, 16.84], [-0.0, 0.0, 16.84], [-1.44, 2.51, 16.84], [2.89, 0.0, 16.84], [0.0, 1.67, 18.12], [1.44, 4.18, 18.12], [2.89, 1.67, 18.12], [-1.45, 4.18, 18.12], [-4.34, 7.51, 1.28], [-1.44, 5.83, 3.67], [-1.48, 9.18, 6.08], [-4.35, 7.5, 8.39], [-1.44, 5.87, 10.69], [0.0, 5.01, 13.17], [-4.33, 7.51, 13.11], [2.88, 5.0, 13.16], [-1.45, 7.52, 13.17], [-1.45, 9.18, 14.34], [-2.9, 6.68, 14.33], [-4.34, 9.17, 14.33], [0.0, 6.68, 14.34], [-2.89, 8.35, 15.56], [1.44, 5.84, 15.56], [-0.0, 8.35, 15.57], [-1.45, 5.84, 15.56], [-1.45, 7.51, 16.84], [-2.89, 5.01, 16.84], [-4.34, 7.51, 16.84], [-0.0, 5.01, 16.84], [-2.89, 6.68, 18.12], [-1.45, 9.18, 18.12], [-0.0, 6.68, 18.12], [-4.34, 9.18, 18.12], [1.44, 7.51, 1.28], [4.33, 5.84, 3.62], [4.33, 9.22, 6.05], [1.49, 7.45, 8.43], [4.34, 5.87, 10.67], [5.78, 5.0, 13.16], [1.44, 7.51, 13.12], [8.66, 5.01, 13.18], [4.33, 7.52, 13.18], [4.33, 9.18, 14.34], [2.88, 6.68, 14.34], [1.44, 9.17, 14.33], [5.79, 6.68, 14.33], [2.89, 8.35, 15.56], [7.22, 5.84, 15.56], [5.78, 8.35, 15.56], [4.33, 5.84, 15.56], [4.33, 7.51, 16.84], [2.89, 5.01, 16.84], [1.44, 7.51, 16.84], [5.78, 5.01, 16.84], [2.89, 6.68, 18.12], [4.33, 9.18, 18.12], [5.78, 6.68, 18.12], [1.44, 9.18, 18.12], [2.87, 0.01, 1.3], [1.44, 2.47, 1.29], [0.01, 0.01, 1.31], [2.85, 3.33, 3.63], [4.33, 0.86, 3.68], [-0.0, 3.34, 3.69], [-0.02, 1.67, 6.07], [-1.41, 4.16, 6.09], [2.85, 1.66, 6.05], [1.4, 2.72, 8.48], [4.33, 5.29, 7.98], [2.88, 3.39, 10.85], [4.33, 0.79, 10.86], [0.02, 3.4, 10.84], [-0.02, 5.01, 1.31], [-1.44, 7.47, 1.29], [-2.87, 5.02, 1.3], [0.0, 8.33, 3.69], [1.44, 5.85, 3.68], [-2.86, 8.34, 3.63], [-2.88, 6.67, 6.04], [-4.34, 8.98, 5.82], [0.01, 6.63, 6.11], [-1.42, 7.52, 8.42], [-0.04, 9.97, 8.43], [-0.03, 8.37, 10.88], [1.43, 5.78, 10.86], [-2.87, 8.39, 10.84], [5.76, 5.02, 1.29], [4.33, 7.49, 1.29], [2.91, 5.02, 1.29], [5.78, 8.35, 3.67], [7.22, 5.85, 3.68], [2.89, 8.35, 3.67], [2.87, 6.71, 5.99], [1.42, 9.14, 6.04], [5.78, 6.71, 5.99], [2.83, 10.05, 8.38], [4.33, 7.78, 8.54], [5.85, 10.03, 8.39], [5.75, 8.37, 10.89], [7.23, 5.79, 10.88], [2.91, 8.37, 10.89], [-0.16, 5.0, 8.38]]}, "run_times": ["search for forms and paths on the learned potential PET-MAD (155 atoms): 752 s on 16 vCPUs (AMD EPYC).", "force constants on the learned potential PET-MAD, from which DFT's optimiser starts, 5 runs (155 atoms): 52 to 149 s each on 8 vCPUs (AMD EPYC).", "r²SCAN relaxations of forms, paths and saddles in the DFT code, 5 runs (155 atoms): 11 to 72 s each on one H100.", "search for forms and paths on the learned potential PET-MAD, 9 runs (107 to 155 atoms): 2 to 381 s each on 8 vCPUs (AMD EPYC, Intel Xeon).", "r²SCAN single point, with a search for lower electronic states, in the DFT code, 5 runs (155 atoms): 40 to 45 s each on one H100.", "PBEsol stresses of the perfect crystal, for its lattice, in the DFT code (4 atoms): 5 s on 16 vCPUs (AMD EPYC).", "PBEsol single point, with a search for lower electronic states, in the DFT code, 3 runs (155 atoms): 22 to 29 s each on one H100.", "RPBE stresses of the perfect crystal, for its lattice, in the DFT code (4 atoms): 5 s on 16 vCPUs (AMD EPYC).", "RPBE single point, with a search for lower electronic states, in the DFT code, 3 runs (155 atoms): 23 to 26 s each on one H100.", "r²SCAN single point, with a search for lower electronic states, in the DFT code (156 atoms): 36 s on one H200.", "PBEsol single point, with a search for lower electronic states, in the DFT code (156 atoms): 19 s on one H200.", "RPBE single point, with a search for lower electronic states, in the DFT code (156 atoms): 25 s on one H200.", "r²SCAN relaxations of forms, paths and saddles in the DFT code, 16 runs (107 atoms): 179 to 599 s each on 8 vCPUs (AMD EPYC 9755).", "r²SCAN single point, with a search for lower electronic states, in the DFT code, 10 runs (107 to 108 atoms): 359 to 532 s each on 8 vCPUs (AMD EPYC, AMD EPYC 9755).", "PBEsol single point, with a search for lower electronic states, in the DFT code, 5 runs (107 to 108 atoms): 115 to 181 s each on 8 vCPUs (AMD EPYC, AMD EPYC 9755).", "RPBE single point, with a search for lower electronic states, in the DFT code, 5 runs (107 to 108 atoms): 118 to 187 s each on 8 vCPUs (AMD EPYC, AMD EPYC 9755)."]}